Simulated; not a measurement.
{"material": "amorphous As₂₅Se₇₅", "family": "chalcogenide glasses", "design": {"Ge": 0, "As": 25, "Sb": 0, "Si": 0, "Ga": 0, "chalcogens": {"Se": 100}}, "nominal_atomic_percent": {"As": 25, "Se": 75.0}, "method": "One small cell of this glass, which a learned potential quenched from the melt. r²SCAN-D3 in the DFT code relaxed the atoms without spin, in a cell whose volume the potential had set, and HSE06 was run on the result. A gap lies between a cell's highest filled and lowest empty levels at Γ. The gap without tail states leaves about four orbitals per hundred atoms out of each band. The formation energy is from the elements' crystals, with no correction. The quench is many orders of magnitude faster than any real melt's, and the glass has no hydrogen or pores, so a deposited film may be denser or lighter. This composition may crystallise or unmix when it is really melted. In tests r²SCAN-D3 lowered the potential's resting cells by 20 to 75 meV/atom, so the potential's structures are approximate.", "check_against_measurements": "None of these values has been checked against measurements.", "atoms_in_the_cell": {"As": 20, "Se": 60}, "shows_crystalline_order": false, "formation_energy_ev_per_atom": 0.015, "r2scan_gap_ev": 1.05, "r2scan_gap_without_tail_states_ev": 1.707, "hse06_gap_ev": 1.646, "hse06_gap_without_tail_states_ev": 2.274, "relaxation": {"converged": true, "steps": 51, "energy_change_ev": -3.505, "largest_force_left_ev_per_angstrom": 0.05}, "structure_from_the_learned_potential": {"cubic_cell_side_angstrom": 13.508, "positions_angstrom": {"As": [[0.638, 4.475, 10.211], [5.476, 5.2, 9.578], [0.189, 0.105, 11.546], [12.404, 1.897, 0.995], [9.974, 3.748, 5.25], [4.176, 12.841, 6.214], [12.272, 13.363, 7.976], [7.645, 12.505, 5.125], [3.894, 6.93, 2.277], [3.505, 6.852, 5.768], [1.667, 13.04, 0.964], [0.898, 7.856, 9.508], [4.902, 10.142, 10.844], [11.005, 7.202, 4.859], [11.379, 9.314, 11.57], [0.429, 2.744, 7.028], [4.08, 2.692, 7.222], [2.95, 8.087, 12.151], [6.577, 2.27, 1.912], [5.183, 6.849, 12.447]], "Se": [[8.959, 3.954, 0.024], [13.371, 11.412, 8.92], [8.793, 12.699, 7.248], [1.336, 2.38, 9.255], [3.081, 9.617, 0.49], [1.191, 9.119, 3.764], [5.604, 4.576, 7.232], [6.33, 1.694, 9.65], [3.143, 12.292, 4.058], [1.51, 6.44, 13.14], [5.335, 1.37, 5.613], [4.723, 3.141, 10.615], [5.862, 11.138, 5.979], [9.752, 0.815, 10.099], [10.289, 1.936, 2.232], [4.571, 3.455, 1.214], [5.661, 0.012, 1.983], [7.456, 2.183, 13.179], [4.61, 11.143, 13.045], [4.272, 4.684, 3.2], [1.656, 12.435, 10.018], [4.627, 8.242, 4.165], [5.991, 7.299, 1.154], [2.342, 3.437, 5.696], [11.007, 1.703, 4.446], [1.144, 7.483, 5.444], [10.209, 12.699, 11.749], [0.21, 0.642, 2.56], [11.094, 2.615, 10.803], [9.997, 8.41, 13.349], [2.287, 9.421, 8.244], [1.532, 5.818, 8.414], [13.329, 4.0, 1.732], [0.483, 0.409, 6.389], [11.977, 5.068, 5.467], [7.648, 12.428, 1.321], [4.951, 13.311, 9.48], [13.486, 11.868, 13.196], [7.846, 4.786, 9.943], [4.192, 8.222, 7.702], [10.953, 7.407, 10.146], [10.904, 11.917, 6.585], [9.58, 2.878, 7.494], [8.905, 10.624, 4.251], [2.449, 4.664, 11.853], [9.692, 10.732, 10.559], [6.572, 11.69, 10.058], [12.277, 8.059, 8.319], [11.226, 3.903, 8.824], [7.766, 6.558, 5.316], [8.25, 5.717, 12.066], [12.751, 7.372, 2.041], [7.473, 10.348, 2.402], [9.153, 6.509, 3.42], [1.32, 11.147, 4.994], [6.568, 8.492, 11.359], [11.328, 9.205, 1.589], [9.473, 7.337, 6.739], [1.943, 1.236, 12.769], [11.559, 5.469, 1.259]]}}, "structure_relaxed_by_dft": {"cubic_cell_side_angstrom": 13.508, "positions_angstrom": {"As": [[0.427, 4.864, 9.911], [5.059, 4.813, 9.568], [0.864, 0.593, 11.685], [12.995, 2.293, 1.153], [9.813, 3.647, 5.058], [4.265, 12.556, 6.051], [12.273, 13.232, 7.632], [8.053, 12.557, 5.312], [4.058, 6.582, 2.298], [3.402, 7.084, 5.716], [1.763, 12.94, 1.154], [0.828, 8.3, 9.472], [4.655, 10.458, 11.515], [10.483, 7.333, 5.316], [11.427, 9.528, 11.643], [0.285, 2.733, 6.65], [3.852, 2.448, 7.054], [2.783, 7.671, 12.164], [6.755, 2.29, 1.974], [5.08, 6.721, 12.264]], "Se": [[9.012, 3.855, 12.938], [13.252, 11.757, 9.369], [9.284, 11.694, 7.22], [1.174, 2.816, 8.927], [2.51, 9.176, 0.506], [0.912, 9.149, 3.629], [5.354, 4.317, 7.178], [6.583, 1.609, 9.539], [3.261, 12.097, 3.872], [1.74, 5.797, 13.332], [5.304, 1.17, 5.583], [4.654, 2.655, 10.518], [6.214, 11.13, 5.886], [9.706, 0.988, 10.792], [10.767, 1.652, 1.977], [4.487, 3.108, 2.004], [5.659, 0.123, 1.81], [7.355, 2.221, 13.157], [4.535, 10.439, 0.422], [4.872, 4.723, 3.668], [1.8, 12.59, 10.075], [4.537, 8.268, 3.954], [5.998, 6.984, 0.98], [2.245, 3.435, 5.487], [10.968, 1.647, 4.304], [1.029, 7.582, 5.344], [10.036, 12.539, 11.903], [0.933, 1.152, 2.652], [11.837, 1.963, 10.045], [9.827, 9.261, 13.426], [1.997, 9.851, 7.974], [1.885, 6.307, 8.631], [13.373, 4.242, 2.503], [0.777, 0.386, 6.502], [11.589, 5.165, 5.5], [7.242, 12.137, 0.854], [6.001, 12.954, 9.096], [13.318, 12.613, 13.276], [7.516, 4.912, 9.605], [3.978, 8.75, 7.439], [11.146, 7.433, 10.448], [11.435, 11.374, 6.333], [9.434, 2.512, 7.197], [9.214, 11.06, 3.749], [1.95, 4.161, 11.684], [9.855, 10.753, 10.312], [6.416, 12.05, 11.287], [12.113, 8.234, 8.466], [10.657, 3.621, 8.87], [7.196, 7.583, 5.918], [8.1, 5.677, 11.753], [12.783, 7.468, 0.777], [7.431, 10.402, 2.423], [8.47, 6.921, 4.003], [1.087, 11.351, 4.417], [6.152, 8.566, 11.173], [11.437, 9.168, 1.653], [9.147, 7.345, 7.326], [2.924, 0.709, 12.953], [11.656, 5.485, 1.491]]}}, "run_times": ["a learned potential's quench at 0.5 K/ps in LAMMPS, 4 melts to a run, 4 runs (400 atoms): 5,853 to 6,285 s each on 4 vCPUs (AMD EPYC).", "a learned potential's quench of 6 small cells in LAMMPS (80 atoms): 304 s on 4 vCPUs (AMD EPYC).", "r²SCAN-D3 relaxation, 6 runs (80 atoms): 228 to 1,206 s each on 16 vCPUs (AMD EPYC, Intel Xeon).", "r²SCAN-D3 single point, 6 runs (80 atoms): 14 to 18 s each on 16 vCPUs (AMD EPYC, Intel Xeon).", "HSE06 single point, 6 runs (80 atoms): 32 to 50 s each on 16 vCPUs (AMD EPYC)."]}